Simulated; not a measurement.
{"series": "Pairs of Al on a site of Hf with a defect on a site of Hf in polar Hf0.5Zr0.5O2 with its cations ordered, at the charge 0", "what_changes": "the partner", "about": "These values are gathered from the members' own records, and the series may have further members that aren't given here. A pair of members is compared in the methods that have both. The methods disagree on it if two put it in opposite orders, each by more than any stated margin, and it's otherwise too close to tell if one is within that margin. Signs are counted likewise. A percentage is null where the mean size is within the margin. Agreement between methods doesn't show that they're right.", "quantities": [{"quantity": "the relaxation volume, in Å³", "methods_and_checks": ["Plane-wave PAW DFT, from supercells' stresses, with each method on its own lattice. Against measurements, and as a share of their mean size, HSE06 missed the volumes of 12 dopants in Si, Ge, GaAs and diamond by 20% on average, the pressure shifts of 16 levels in Si, Ge, GaAs and InP by 19%, and the traceless dipoles of 6 defects in Si and diamond by 26%, with every clear sign right. Most of those levels' shifts are largely the band's own. No other host was checked, and so no oxide or nitride."], "members": [{"member": "Ta on a site of Hf", "HSE06": -6.2, "DD-r²SCAN": -6.4, "r²SCAN": -6.0}, {"member": "W on a site of Hf", "HSE06": -7.1, "DD-r²SCAN": -7.1, "r²SCAN": -6.5}], "agreement": {"margin": 0.7, "all methods": {"on_each_member's_sign": {"agree": 2, "disagree": 0}, "on_each_pair's_order": {"agree": 0, "disagree": 0, "too_close_to_tell": 1}}, "DD-r²SCAN against HSE06": {"on_each_member's_sign": {"agree": 2, "disagree": 0}, "on_each_pair's_order": {"agree": 0, "disagree": 0, "too_close_to_tell": 1}, "mean_difference": -0.1, "mean_absolute_difference_as_percent_of_the_mean_size": 1.5, "mean_absolute_difference_in_changes_between_members_as_percent_of_their_mean_size": 22.2}, "r²SCAN against HSE06": {"on_each_member's_sign": {"agree": 2, "disagree": 0}, "on_each_pair's_order": {"agree": 0, "disagree": 0, "too_close_to_tell": 1}, "mean_difference": 0.4, "mean_absolute_difference_as_percent_of_the_mean_size": 6.0, "mean_absolute_difference_in_changes_between_members_as_percent_of_their_mean_size": 44.4}}}]}